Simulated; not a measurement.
{"property": "migration barrier, by several methods", "host": "GaN", "host_structure": "wurtzite", "defect": "vacancy of Ga", "charge": -3, "unpaired_electrons": 0, "definition": "One hop of an atom of Ga into the fully charged vacancy, over the second shortest distance between two sites of that element (in r²SCAN's perfect crystal, 3.18 Å), counted from the lower of its two ends. It had one elastic band, and no other path or form was sought, so it needn't be the barrier to long-range diffusion. That charge needn't be the stable one. This hop runs at 90° to the c axis, which lies along z.", "in_every_method": "The structures are r²SCAN's, in fixed supercells on the host's r²SCAN lattice, and the other methods' values are at those. A method shares the doubts of those that it builds on. There is no zero-point, thermal or spin–orbit term, and the two functionals have no added dispersion term. The supercells have no spin polarisation. A charged cell has a uniform background, and no correction, which would nearly cancel in a barrier.", "check_against_measurements": "The measured barriers were in cubic halides, LiH, MgO and SrTiO₃, and all but one were under 1 eV, so they say little of other oxides, nitrides or higher charges, whose errors may be several times as large.", "methods": [{"method": "r²SCAN", "program": "dft", "how": "Plane-wave PAW DFT at 520 eV, in 300 sites. The structures were relaxed with one mean-value k-point, and the value is from single points with 2×2×2 k-points.", "known_error": "It missed 18 measured barriers of vacancies in simple salts and oxides by 0.10 eV on average (at worst 0.34 too low).", "barrier_eV": 2.06, "energies_of_the_band's_images_as_relaxed_eV": [0.0, 0.57, 1.66, 2.05, 1.66, 0.57, 0.0]}, {"method": "HSE06", "program": "dft", "how": "r²SCAN's value, plus the change from r²SCAN to HSE06 in self-consistent single points, in 96 sites at 520 eV with 2×2×2 k-points.", "known_error": "It missed 18 measured barriers of vacancies in simple salts and oxides by 0.12 eV on average (at worst 0.38 too low).", "barrier_eV": 2.12}, {"method": "RPA+ on r²SCAN's orbitals", "program": "dft", "how": "r²SCAN's value, plus the change from r²SCAN to exact exchange with random-phase correlation and a local short-range correction, evaluated once on r²SCAN's orbitals. That is for the whole cell of 96 sites at 500 eV, without the cores' correlation, at the one k-point (½, ½, 0).", "known_error": "It missed 18 measured barriers of vacancies in simple salts and oxides by 0.09 eV on average (at worst 0.33 too low). Another k-point moved its change by up to 0.24 eV in a test with a small gap, and by 0.03 or less in four others.", "barrier_eV": 2.07, "each_run_with_its_scf": ["29.0 minutes on 32 vCPUs, with 26 GiB", "28.0 minutes on 32 vCPUs, with 26 GiB"]}, {"method": "RPA+ on HSE06's orbitals", "program": "dft", "how": "HSE06's value, plus the change from HSE06 to exact exchange with random-phase correlation and a local short-range correction, evaluated once on HSE06's orbitals. That is for the whole cell of 96 sites at 500 eV, without the cores' correlation, at the one k-point (½, ½, 0).", "known_error": "It missed 18 measured barriers of vacancies in simple salts and oxides by 0.09 eV on average (at worst 0.34 too low). Other k-points moved its change by up to 0.05 eV in five hops in Si and Ge.", "barrier_eV": 2.09, "each_run_with_its_scf": ["36.2 minutes on 32 vCPUs, with 33 GiB", "41.9 minutes on 32 vCPUs, with 33 GiB"]}, {"method": "CCSD(T) embedded in RPA+", "program": "dft", "how": "The value in RPA+ on HSE06's orbitals, plus the change when coupled cluster with singles, doubles and perturbative triples replaces it for 58 electrons on and around 1 Ga and 6 N, in the same cell and at the same k-point. It keeps about 8 to 11 virtual natural orbitals for each occupied one, with an MP2 correction for more. The rest of the crystal stays in RPA+.", "known_error": "It missed 18 measured barriers of vacancies in simple salts and oxides by 0.09 eV on average (at worst 0.34 too low). A larger region or more virtual orbitals moved it by up to 0.03 eV in five simple closed-shell hops.", "barrier_eV": 2.13, "each_run_with_its_scf_and_rpa": ["73.7 minutes on 32 vCPUs, with 39 GiB", "76.1 minutes on 32 vCPUs, with 38 GiB"]}], "warnings_in_those_runs": {"correlation_precision": "With these settings, the correlated method runs partly below double precision."}, "structures": {"about": "r²SCAN's places in the smaller cell, in Å, of the atoms near the change, at the minimum and then at the saddle, where like atoms are paired by nearness. A star marks CCSD(T)'s region.", "unit_cell_ang": [[3.183, 0.0, 0.0], [-1.592, 2.757, 0.0], [0.0, 0.0, 5.183]], "supercell_ang": [[0.0, 0.0, -10.367], [9.549, -5.513, 0.0], [-9.549, -5.513, 0.0]], "atoms": ["Ga* 0.00 0.00 0.00 → 1.54 0.39 0.26", "N* 1.39 -0.99 -0.69 → 1.55 -1.08 -0.76", "N* -0.06 1.86 -0.62 → 0.10 1.89 -0.57", "N* -0.06 0.02 1.97 → 0.09 0.06 1.98", "N* -1.66 -0.90 -0.61 → -1.77 -0.99 -0.67", "N* 3.14 2.02 -0.69 → 2.99 1.88 -0.57", "N* 3.14 0.02 2.15 → 2.99 0.06 1.98", "Ga 1.58 2.74 0.00 → 1.55 2.99 0.01", "Ga 1.58 -0.88 2.57 → 1.54 -0.94 2.71", "N 1.54 2.78 1.97 → 1.54 2.84 1.99", "Ga 1.56 -0.89 -2.53 → 1.55 -0.93 -2.58", "Ga 1.55 -2.69 0.00 → 1.54 -2.74 0.01", "Ga -1.62 -0.89 -2.55 → -1.62 -0.90 -2.51", "Ga -0.05 1.85 -2.57 → -0.02 1.82 -2.50", "Ga -0.04 1.85 2.59 → -0.03 1.86 2.61", "Ga 3.14 1.81 2.57 → 3.12 1.86 2.61", "Ga -1.63 -2.74 0.01 → -1.66 -2.71 -0.02", "Ga -1.63 -0.90 2.60 → -1.54 -0.85 2.48", "Ga -1.64 2.78 0.01 → -1.57 2.67 0.01", "N -0.06 0.03 -3.23 → -0.05 0.02 -3.23", "Ga -3.23 0.02 0.02 → -3.21 -0.04 -0.01"]}, "run_times": ["r²SCAN relaxation of the crystal, in the DFT code (4 atoms): 11 s on 16 vCPUs (AMD EPYC).", "r²SCAN relaxation, in the DFT code, 4 runs (95 to 299 atoms): 20 to 151 s each on 16 vCPUs (AMD EPYC).", "r²SCAN elastic band, in the DFT code, 2 runs (95 to 299 atoms): 76 to 591 s each on 32 vCPUs (AMD EPYC).", "r²SCAN single point, in the DFT code, 4 runs (95 to 299 atoms): 29 to 286 s each on 16 vCPUs (AMD EPYC, Intel Xeon).", "HSE06 single point, in the DFT code, 2 runs (95 atoms): 141 to 172 s each on 16 vCPUs (AMD EPYC).", "RPA+ single point on r²SCAN's orbitals, in the DFT code, 2 runs (95 atoms): 1,681 to 1,739 s each on 32 vCPUs (AMD EPYC).", "RPA+ single point on HSE06's orbitals, in the DFT code, 2 runs (95 atoms): 2,173 to 2,514 s each on 32 vCPUs (AMD EPYC).", "CCSD(T) within RPA+ single point on HSE06's orbitals, in the DFT code, 2 runs (95 atoms): 4,421 to 4,565 s each on 32 vCPUs (AMD EPYC)."]}